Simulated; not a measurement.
{"formula": "Au3O2(CO3)2", "space_group": "P2_1/c", "property": "effective masses", "method": {"name": "r²SCAN without spin–orbit coupling or phonons, as the bare bands' conductivity masses, averaged over each edge's carriers at 300 K", "program": "The DFT code and BoltzTraP2 26.3.1", "known_error": "We have no test on magnets or on bands as narrow as its electrons' and holes', whose masses depend strongly on the functional, and whose real carriers often hop as small polarons."}, "notes": ["A carrier's mass is the harmonic mean over directions.", "The distance to the next band is the least at one k-point, among the states within 0.1 eV of the edge.", "Spin–orbit coupling on its heavy atoms can change the masses markedly.", "The moments are held in their order, which a real crystal may have lost at 300 K. Another order, even of nearly the same energy, can halve or double a heavy mass.", "The remaining notes are on the crystal's structure and ground state.", "r²SCAN can choose the wrong magnetic order, or give one to a crystal that really has none."], "caution": "Some of these results are doubtful; see the notes after them.", "values": {"electron_mass_mₑ": 3.2, "electron_masses_by_direction_mₑ": {"along b": 1.5, "at 26° from [101]": 4.8, "at 17° from [10−1]": 21}, "electron_density_of_states_mass_mₑ": 5.9, "effective_density_of_conduction_states_at_300_K_per_cm3": 3.6e+20, "distance_to_the_next_conduction_band_of_its_spin_eV": 0.0, "hole_mass_mₑ": 4.6, "hole_masses_by_direction_mₑ": {"along b": 3.3, "at 27° from the normal to the bc plane": 3.7, "at 4° from [10−1]": 14}, "hole_density_of_states_mass_mₑ": 6.1, "effective_density_of_valence_states_at_300_K_per_cm3": 3.7e+20, "distance_to_the_next_valence_band_of_its_spin_eV": 0.0}, "structure": {"cell": {"a": 5, "b": 6.143, "c": 11.555, "beta": 90.97}, "sites": [["Au", "2a", 0, 0, 0], ["Au", "4e", 0.2435, 0.0147, 0.5914], ["C", "4e", 0.3323, 0.6655, 0.3183], ["O", "4e", 0.0643, 0.1854, 0.4609], ["O", "4e", 0.1132, 0.5585, 0.3358], ["O", "4e", 0.418, 0.6846, 0.2156], ["O", "4e", 0.4573, 0.7512, 0.9049]], "relaxed_in": "r²SCAN", "starting_structure": "a guess, made by putting other elements into another crystal's structure, and relaxing or resizing it with learned potentials"}, "ground_state": {"method": "r²SCAN", "program": "dft", "energy_above_hull_meV_per_atom": 30, "magnetic_order": "antiferromagnetic"}, "notes_on_the_results": {"notes": ["The gap of these bands, 0.26 eV, is well under HSE06's, 1.08, so their edges may be other states than the real ones, or have other shapes.", "The magnetic cell is twice as large as the crystal's primitive cell. That folds the bands, so the next band can be the same one, brought from another wavevector.", "The remaining notes are on the crystal's structure and ground state.", "The ground state's band edges weren't searched for again with spin–orbit coupling, so its gap with that may be too wide.", "In r²SCAN, a gap as narrow as this crystal's is often half the real one, or less."]}, "run_times": {"this_property": ["r²SCAN single point with band energies, 8 runs (52 atoms, 120 k-points, spin-polarised): from 2.0 min (bands at 1 k-point) to 14 min (bands at 160 k-points) on 16 vCPUs (AMD EPYC), summing to 57 min.", "BoltzTraP2, band interpolation and Boltzmann transport (52 atoms, 8 bands, 372 irreducible k-points): 4 s on 4 vCPUs (AMD EPYC).", "Together these used 15 vCPU-hours."]}}